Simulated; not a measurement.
{"what": "One Ar atom of 15 eV hits bare Si₀.₅Ge₀.₅(100), with buckled dimers (p(2×2)), along the normal, as an ion from a plasma would", "aimed_at": "a point 0.1 Å from the highest atom, which is Ge", "series": "Other records change one of the energy, the projectile, the angle, the aim and the surface.", "method": "Born–Oppenheimer dynamics on r²SCAN forces from plane-wave PAW DFT in VASP, at a cutoff of 400 eV, with the PAW files Si_GW, Ge_d, H_GW and Ar_GW, the Γ point, Gaussian smearing of 0.08 eV and no dipole correction. Our script moved the atoms by velocity Verlet, with a varying time step. The slab was relaxed in r²SCAN, to forces of 0.04 eV/Å, and starts at rest, with no thermal or zero-point motion. The Ar arrives as a neutral atom with 15 eV far from the surface, and stands for an ion that has been neutralised on its way in. The atoms at the slab's back are on weak springs, with friction and a mass of at least 16 daltons, so that they take up the shock as a deep solid would. Atoms over 6.3 Å to the side of the first contact have a weaker friction, which takes up what would have spread sideways, unless the projectile has touched them or they're off their sites. Spin-polarised states are tried as atoms come loose. They're also tried every 70 steps while a bond is broken. From 210 fs on, up to 32 more trials come every four steps while a recoil of B, C, N, O, S, Se, Mo or W that has been torn from its bonds has no moment, or has come back with a high spin (when a lower one is tried), and up to 20 of them every ten steps while a bond is broken and there's no spin. A torn recoil counts as loose. If a trial's state is lower, and the atom or group that gains the moment is loose, that gets the difference back as motion, having been pulled back by too high a state. Otherwise the difference is lost. Whatever comes clear of the slab is taken out of the cell, and its energy is corrected for the rest of its way by calculating it and the slab apart. The run ends 60 fs after the last atom had 1 eV or was on its way out, or at a limit of time or steps. It goes on for up to 510 fs after the hardest collision while a halogen, or a projectile heavier than He, is driven in and most of the energy is potential, since it may then rebound. This one first stopped at 210 fs, and was continued in case a displaced atom had been slow only at its turning point. If a bond has changed, an atom other than H is over 2 Å from its place, or the slab has gained or lost an atom, it's then relaxed with its back held, which is a sudden quench.", "surface": "The slab was cut from the bulk crystal, with 7 atomic layers and an H-capped back. The lowest 2 layers and their H are held. The alloy is one random arrangement, with each layer half Ge and every dimer Si–Ge, whereas Ge gathers at a real face. For this impact it was repeated sideways, to 2 times the area. The cell is Ge₅₆Si₅₆H₃₂, over 245 Å², and 9.5 Å thick. Here only 64 atoms count as its back, and the rest are free.", "known_errors": "This is one trajectory, and no yield or mean. The first collision changes smoothly with the aim and the energy, but what leaves and what damage stays can change wholly with a shift of a few tenths of an Å, as a real surface's vibrations would bring. The surface is undamaged, where one under a plasma is soon disordered. The electrons stay in their ground state, so an ion's neutralisation energy and any heating of the electrons are left out. The usual cells' sizes and frictions were tested with the learned potential NEP89 and a ZBL repulsion, on 780 impacts of Ar at 25 to 75 eV on 13 surfaces, against cells of about 800 to 1,500 atoms, which for the amorphous ones were wider but no deeper. The projectile's fate was the same in 97%, and the energy that it kept differed by a mean 0.4% of the impact's. Where either cell lost an atom off its top, both lost as many in about 70%. The counts of broken bonds differed by 28% of their mean. This sort of impact hasn't been checked against measurements.", "depths": "Depths count down from the host's top, which is the highest atom of its own elements in the slab at rest, outside any loose molecule, and are negative above that. Bonds are judged by distance.", "first_atoms_near_the_line_of_flight_in_r²SCAN": [{"atom": "Ge", "depth_Å": 0.0, "off_the_line_by_Å": 0.09, "bonded_to": "2 Ge and 1 Si", "its_shortest_bond_Å": 2.46, "Bader_charge_e": 0.07}, {"atom": "Ge", "depth_Å": 1.72, "off_the_line_by_Å": 1.84, "bonded_to": "1 Ge and 3 Si", "its_shortest_bond_Å": 2.38, "Bader_charge_e": -0.32}, {"atom": "Si", "depth_Å": 4.48, "off_the_line_by_Å": 1.29, "bonded_to": "3 Ge and 1 Si", "its_shortest_bond_Å": 2.32, "Bader_charge_e": 0.34}, {"atom": "Ge", "depth_Å": 5.75, "off_the_line_by_Å": 0.78, "bonded_to": "2 Ge and 2 Si", "its_shortest_bond_Å": 2.36, "Bader_charge_e": -0.23}], "outcome_in_r²SCAN": "The Ar is reflected, and keeps 0.90 eV (6.0% of its energy). Nothing else leaves within 546 fs. Once relaxed, atoms of the slab that have moved by over 1 Å: 2 Ge and 2 Si (the deepest began 4.5 Å beneath the host's top). The furthest move is 4.58 Å. Bonds between its remaining atoms that are broken: 2 Ge–Si, 2 Si–Si and 2 Ge–Ge. New ones: 8 Ge–Si, 3 Ge–Ge and 1 Si–Si (2.34 to 2.88 Å).", "the_trajectory_in_r²SCAN": {"fs": 546, "steps": 195, "the_projectile's_greatest_depth_Å": -1.39, "its_closest_approaches_Å": {"Ge": 1.64}, "falls_to_a_lower_electronic_state": ["0.11 eV at 174 fs"], "what_came_clear": [{"what": "Ar", "through": "the top", "clear_after_fs": 81, "kinetic_energy_far_away_eV": 0.9, "degrees_from_the_normal": 21, "turned_by_degrees": 159, "cost_of_the_rest_of_its_way_when_taken_out_eV": 0.03}], "greatest_kinetic_energy_of_one_of_the_slab's_atoms_eV": {"Si": {"in_the_trajectory": 2.56, "from_a_head-on_collision_of_two_free_atoms": 14.54}, "Ge": {"in_the_trajectory": 11.76, "from_a_head-on_collision_of_two_free_atoms": 13.74}}, "where_the_energy_is_at_the_end_eV": {"the_motion_of_all_that_left": 0.9, "the_motion_of_all_that_stayed": 2.74, "potential_energy": 7.54, "taken_up_by_friction": 3.77, "lost_in_changes_of_electronic_state": 0.11, "lost_by_the_total's_error": -0.06}, "some_steps": {"columns": ["fs", "the projectile's depth, Å", "its kinetic energy, eV", "its nearest atom, Å", "the slab's kinetic energy, eV", "the potential energy, eV"], "rows": [[1.3, -3.89, 15.0, "Ge 3.89", 0.0, 0.0], [8.9, -3.24, 14.88, "Ge 3.24", 0.0, 0.12], [16.7, -2.59, 14.14, "Ge 2.60", 0.01, 0.87], [24.8, -1.95, 10.83, "Ge 1.98", 0.17, 4.01], [32.9, -1.48, 2.56, "Ge 1.64", 3.13, 9.41], [46.9, -1.47, 0.58, "Ge 2.30", 12.09, 2.37], [78.2, -2.07, 0.92, "Si 4.16", 10.47, 3.66], [119.7, null, null, null, 6.07, 8.01], [539.7, null, null, null, 2.77, 7.58]]}}, "the_hardest_collision": {"about": "The step with the greatest force on the projectile, before anything had left. Its potential energy counts from the slab at rest and the projectile far away, and is a single point in each method on r²SCAN's structures. ", "fs": 32.9, "depth_Å": -1.48, "nearest_atom": "Ge", "distance_Å": 1.64, "r²SCAN_force_eV_per_Å": 29.5, "the_projectile's_kinetic_energy_eV": 2.56, "potential_energy_eV": {"r²SCAN": 9.41, "r²SCAN+rVV10": 9.27, "PBEsol": 8.85, "RPBE": 9.81}, "the_methods'_spread": "0.96 eV, which is 6% of the impact's energy"}, "afterwards": {"about": "The slab was relaxed in r²SCAN to forces of 0.05 eV/Å, which can leave a few tenths of an eV of strain. The lasting energy is that of this slab, and of each atom or group that was taken out, relaxed and at rest, over the untouched slab's and the free projectile's. The other methods' are single points on r²SCAN's structures. One k-point couples the damage to its periodic images, so each method's value includes +0.59 eV, by which a shifted 2×2 mesh changes r²SCAN's on the same structures.", "lasting_energy_eV (negative is downhill)": {"r²SCAN": 3.93, "r²SCAN+rVV10": 3.85, "PBEsol": 2.94, "RPBE": 3.33}, "methods_on_its_sign": "they agree", "starting_places_with_no_like_atom_within_1_Å": "2 Ge and 2 Si", "the_furthest_moves_of_over_1_Å": ["Ge from -0.07 -0.04 0.00 to -1.00 0.75 -4.41", "Si from -1.08 0.70 -4.48 to -3.13 -0.02 -3.55", "Si from -1.87 1.35 -0.95 to -1.10 0.11 -1.77", "Ge from -2.48 -0.66 -3.10 to -2.90 -1.84 -2.07"]}, "starting_structure": {"about": "36 atoms at and beneath the first contact, relaxed in r²SCAN. All places are in Cartesian Å, with x and y from the aim, and z from the host's top. The line of flight crosses x = y = 0 at z = -0.04.", "cell": [[11.067, 11.067, 0.0], [-11.067, 11.067, 0.0], [0.0, 0.0, 23.5]], "r²SCAN_gap_on_these_k-points_eV": 0.59, "atoms": ["Ge -0.07 -0.04 0.00", "Ge -4.94 -1.30 -0.01", "Ge 6.13 -1.30 -0.01", "Ge 0.59 4.35 -0.07", "Ge 0.59 -6.72 -0.07", "Si 2.39 2.95 -0.92", "Si -3.12 -2.66 -0.94", "Si -1.87 1.35 -0.95", "Si 3.67 -4.19 -0.97", "Ge -4.02 0.54 -1.45", "Ge -0.96 -1.89 -1.46", "Ge 4.55 3.67 -1.48", "Si 1.58 -5.02 -1.54", "Si 1.58 6.05 -1.54", "Ge 1.63 0.84 -1.72", "Si -1.03 3.40 -1.74", "Si 4.50 -2.15 -1.75", "Si -3.92 -4.69 -1.75", "Ge 0.33 -3.45 -2.89", "Si -2.48 4.88 -2.92", "Ge -5.30 2.06 -2.92", "Ge 5.77 2.06 -2.92", "Si 3.08 -0.66 -2.97", "Ge -2.48 -0.66 -3.10", "Ge 3.03 4.87 -3.13", "Si 0.26 2.11 -3.23", "Si 1.71 -2.04 -4.30", "Ge -3.85 3.47 -4.31", "Ge -1.12 -4.81 -4.38", "Si 4.39 0.71 -4.41", "Si -1.08 0.70 -4.48", "Ge -3.92 -2.01 -4.57", "Ge 1.63 3.48 -4.58", "Ge 0.32 -0.71 -5.75", "Ge -2.48 2.09 -5.82", "Si 3.10 2.10 -5.85"]}, "run_times": ["r²SCAN relaxation in VASP (144 atoms): 4,425 s on 32 vCPUs (AMD EPYC).", "single points of a free atom or molecule in VASP, in several spin states (r²SCAN) (1 atoms): 32 s on 16 vCPUs (AMD EPYC).", "a leg of a r²SCAN trajectory in VASP, 5 runs (145 atoms): 7,328 to 9,940 s each on 32 vCPUs (AMD EPYC, Intel Xeon).", "r²SCAN relaxation in VASP, after an impact, 2 runs (144 atoms): 3,188 to 3,491 s each on 32 vCPUs (AMD EPYC).", "single points in VASP (r²SCAN, r²SCAN+rVV10, PBEsol, RPBE), 3 runs (144 to 145 atoms): 680 to 1,728 s each on 32 vCPUs (AMD EPYC, Intel Xeon).", "single points of a free atom or molecule in VASP, in several spin states (r²SCAN, r²SCAN+rVV10, PBEsol, RPBE) (1 atoms): 54 s on 16 vCPUs (AMD EPYC).", "single point in VASP (r²SCAN), 2 runs (144 atoms): 524 to 846 s each on 32 vCPUs (AMD EPYC, Intel Xeon).", "r²SCAN single point in VASP, with Bader's charges by critic2 (144 atoms): 305 s on 32 vCPUs (AMD EPYC)."]}